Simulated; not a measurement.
{"what": "One Ar atom of 35 eV hits bare Si₀.₅Ge₀.₅(100), with buckled dimers (p(2×2)), along the normal, as an ion from a plasma would", "aimed_at": "a point 0.1 Å from the highest Si atom", "series": "Other records change one of the energy, the projectile, the angle, the aim and the surface.", "method": "Born–Oppenheimer dynamics on r²SCAN forces from plane-wave PAW DFT in VASP, at a cutoff of 400 eV, with the PAW files Si_GW, Ge_d, H_GW and Ar_GW, the Γ point, Gaussian smearing of 0.08 eV and no dipole correction. Our script moved the atoms by velocity Verlet, with a varying time step. The slab was relaxed in r²SCAN, to forces of 0.04 eV/Å, and starts at rest, with no thermal or zero-point motion. The Ar arrives as a neutral atom with 35 eV far from the surface, and stands for an ion that has been neutralised on its way in. The atoms at the slab's back are on weak springs, with friction and a mass of at least 16 daltons, so that they take up the shock as a deep solid would. Atoms over 6.3 Å to the side of the first contact have a weaker friction, which takes up what would have spread sideways, unless the projectile has touched them or they're off their sites. Spin-polarised states are tried as atoms come loose. They're also tried every 70 steps while a bond is broken. If a trial's state is lower, and the atom or group that gains the moment is loose, that gets the difference back as motion, having been pulled back by too high a state. Otherwise the difference is lost. Whatever comes clear of the slab is taken out of the cell, and its energy is corrected for the rest of its way by calculating it and the slab apart. The run ends 60 fs after the last atom had 1 eV or was on its way out, or at a limit of time or steps. It goes on for up to 510 fs after the hardest collision while a halogen, or a projectile heavier than He, is driven in and most of the energy is potential, since it may then rebound. If a bond has changed, an atom other than H is over 2 Å from its place, or the slab has gained or lost an atom, it's then relaxed with its back held, which is a sudden quench.", "surface": "The slab was cut from the bulk crystal, with 7 atomic layers and an H-capped back. The lowest 2 layers and their H are held. The alloy is one random arrangement, with each layer half Ge and every dimer Si–Ge, whereas Ge gathers at a real face. For this impact it was repeated sideways, to 2 times the area. The cell is Ge₅₆Si₅₆H₃₂, over 245 Å², and 9.5 Å thick. Here only 64 atoms count as its back, and the rest are free.", "known_errors": "This is one trajectory, and no yield or mean. The first collision changes smoothly with the aim and the energy, but what leaves and what damage stays can change wholly with a shift of a few tenths of an Å, as a real surface's vibrations would bring. The surface is undamaged, where one under a plasma is soon disordered. The electrons stay in their ground state, so an ion's neutralisation energy and any heating of the electrons are left out. Along the part of its path that lies no more than 1 Å outside the slab, Lindhard and Scharff's formula puts the projectile's loss to them at 0.7 eV (2% of its energy), which is only a rough guide for so slow an atom. The usual cells' sizes and frictions were tested with the learned potential NEP89 and a ZBL repulsion, on 780 impacts of Ar at 25 to 75 eV on 13 surfaces, against cells of about 800 to 1,500 atoms, which for the amorphous ones were wider but no deeper. The projectile's fate was the same in 97%, and the energy that it kept differed by a mean 0.4% of the impact's. Where either cell lost an atom off its top, both lost as many in about 70%. The counts of broken bonds differed by 28% of their mean. This sort of impact hasn't been checked against measurements.", "depths": "Depths count down from the host's top, which is the highest atom of its own elements in the slab at rest, outside any loose molecule, and are negative above that. Bonds are judged by distance.", "first_atoms_near_the_line_of_flight_in_r²SCAN": [{"atom": "Si", "depth_Å": 0.92, "off_the_line_by_Å": 0.1, "bonded_to": "3 Ge", "its_shortest_bond_Å": 2.34, "Bader_charge_e": 0.25}, {"atom": "Ge", "depth_Å": 3.13, "off_the_line_by_Å": 1.97, "bonded_to": "2 Ge and 2 Si", "its_shortest_bond_Å": 2.39, "Bader_charge_e": -0.26}, {"atom": "Ge", "depth_Å": 4.58, "off_the_line_by_Å": 0.99, "bonded_to": "1 Ge and 3 Si", "its_shortest_bond_Å": 2.37, "Bader_charge_e": -0.37}, {"atom": "Si", "depth_Å": 5.85, "off_the_line_by_Å": 1.08, "bonded_to": "2 Ge and 2 Si", "its_shortest_bond_Å": 2.36, "Bader_charge_e": 0.24}], "outcome_in_r²SCAN": "The Ar is reflected, and keeps 1.75 eV (5.0% of its energy). Nothing else leaves within 321 fs. The impact reaches the slab's back, so the slab wasn't relaxed.", "the_trajectory_in_r²SCAN": {"fs": 321, "steps": 145, "the_projectile's_greatest_depth_Å": 0.1, "its_closest_approaches_Å": {"Ge": 2.39, "Si": 1.42}, "falls_to_a_lower_electronic_state": ["0.07 eV at 100 fs"], "what_came_clear": [{"what": "Ar", "through": "the top", "clear_after_fs": 255, "kinetic_energy_far_away_eV": 1.75, "degrees_from_the_normal": 21, "turned_by_degrees": 159, "cost_of_the_rest_of_its_way_when_taken_out_eV": 0.01}], "greatest_kinetic_energy_of_one_of_the_slab's_atoms_eV": {"Si": {"in_the_trajectory": 26.78, "from_a_head-on_collision_of_two_free_atoms": 33.94}, "Ge": {"in_the_trajectory": 13.68, "from_a_head-on_collision_of_two_free_atoms": 32.05}}, "where_the_energy_is_at_the_end_eV": {"the_motion_of_all_that_left": 1.75, "the_motion_of_all_that_stayed": 5.36, "potential_energy": 19.45, "taken_up_by_friction": 8.29, "lost_in_changes_of_electronic_state": 0.07, "lost_by_the_total's_error": 0.09}, "some_steps": {"columns": ["fs", "the projectile's depth, Å", "its kinetic energy, eV", "its nearest atom, Å", "the slab's kinetic energy, eV", "the potential energy, eV"], "rows": [[1.0, -3.02, 35.02, "Ge 3.87", 0.0, -0.02], [6.0, -2.37, 34.93, "Si 3.29", 0.0, 0.08], [11.0, -1.72, 34.39, "Si 2.64", 0.0, 0.63], [16.1, -1.07, 32.15, "Si 2.01", 0.03, 2.82], [21.7, -0.44, 18.27, "Si 1.46", 2.61, 14.19], [23.0, -0.32, 11.98, "Si 1.42", 6.41, 16.82], [38.6, 0.05, 1.4, "Ge 2.45", 22.47, 11.09], [62.6, 0.08, 1.29, "Ge 2.46", 22.12, 11.68], [111.4, -0.41, 1.72, "Si 3.11", 11.25, 21.65], [156.4, -1.19, 1.57, "Ge 2.84", 6.95, 24.07], [204.4, -2.32, 1.67, "Ge 3.18", 8.03, 21.34], [246.4, -3.45, 1.75, "Ge 4.07", 7.89, 19.84], [288.4, null, null, null, 6.2, 19.66]]}}, "the_hardest_collision": {"about": "The step with the greatest force on the projectile, before anything had left. Its potential energy counts from the slab at rest and the projectile far away, and is a single point in each method on r²SCAN's structures. ", "fs": 23.0, "depth_Å": -0.32, "nearest_atom": "Si", "distance_Å": 1.42, "r²SCAN_force_eV_per_Å": 60.9, "the_projectile's_kinetic_energy_eV": 11.98, "potential_energy_eV": {"r²SCAN": 16.82, "r²SCAN+rVV10": 16.68, "PBEsol": 16.28, "RPBE": 17.43}, "the_methods'_spread": "1.15 eV, which is 3% of the impact's energy"}, "starting_structure": {"about": "36 atoms at and beneath the first contact, relaxed in r²SCAN. All places are in Cartesian Å, with x and y from the aim, and z from the host's top. The line of flight crosses x = y = 0 at z = -0.92.", "cell": [[11.067, 11.067, 0.0], [-11.067, 11.067, 0.0], [0.0, 0.0, 23.5]], "r²SCAN_gap_on_these_k-points_eV": 0.59, "atoms": ["Ge -2.56 -3.03 0.00", "Ge 3.64 -4.28 -0.01", "Ge 3.01 2.54 -0.06", "Ge -1.90 1.37 -0.07", "Si -0.09 -0.03 -0.92", "Si -4.35 -1.63 -0.95", "Si 1.18 3.90 -0.97", "Ge 4.56 -2.44 -1.45", "Ge -3.45 -4.87 -1.46", "Ge 2.07 0.69 -1.48", "Si -0.90 3.07 -1.54", "Ge -0.86 -2.14 -1.72", "Si -3.52 0.41 -1.74", "Si 2.01 -5.14 -1.75", "Si 2.01 5.93 -1.75", "Si 4.66 3.40 -1.75", "Ge -2.16 4.63 -2.89", "Ge 3.28 -0.92 -2.92", "Si -4.97 1.90 -2.92", "Si 0.60 -3.65 -2.97", "Ge -4.97 -3.65 -3.10", "Ge 0.55 1.89 -3.13", "Si -2.23 -0.88 -3.23", "Si 3.32 4.64 -3.23", "Si -0.78 -5.03 -4.30", "Ge 4.73 0.49 -4.31", "Ge -3.61 3.27 -4.38", "Si 1.91 -2.27 -4.41", "Si -3.57 -2.28 -4.48", "Si 1.96 3.26 -4.49", "Ge -0.85 0.50 -4.58", "Ge -2.17 -3.69 -5.75", "Ge 3.32 1.85 -5.80", "Si 0.61 -0.89 -5.85", "Si -2.25 1.91 -5.87", "Si 1.94 0.51 -7.20"]}, "run_times": ["r²SCAN relaxation in VASP (144 atoms): 4,425 s on 32 vCPUs (AMD EPYC).", "single points of a free atom or molecule in VASP, in several spin states (r²SCAN) (1 atoms): 32 s on 16 vCPUs (AMD EPYC).", "a leg of a r²SCAN trajectory in VASP, 6 runs (145 atoms): 3,976 to 10,005 s each on 32 vCPUs (AMD EPYC, Intel Xeon).", "single points in VASP (r²SCAN, r²SCAN+rVV10, PBEsol, RPBE), 2 runs (144 to 145 atoms): 603 to 1,728 s each on 32 vCPUs (Intel Xeon).", "single points of a free atom or molecule in VASP, in several spin states (r²SCAN, r²SCAN+rVV10, PBEsol, RPBE) (1 atoms): 54 s on 16 vCPUs (AMD EPYC).", "r²SCAN single point in VASP, with Bader's charges by critic2 (144 atoms): 305 s on 32 vCPUs (AMD EPYC)."]}